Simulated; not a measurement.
{"material": "Pm-3m TmIn₃(100) on P4₂/mnm MgTa₂O₆(100)", "family": "metals on semiconductors and insulators", "design": {"substrate": "MgTa2O6", "film": "TmIn3", "fit": 1}, "method": "One abrupt interface between two stoichiometric slabs in vacuum, at 0 K, with the film strained to the substrate. Indices are on the axes of each space group's standard setting. Each crystal was relaxed beforehand in r²SCAN+rVV10 in VASP. The learned potential PET-MAD ranked its faces and endings, and with D3 chose the arrangement, and but for magnetic metals and some other magnets set the film's thinning and inner displacements and each slab's far face, which DFT holds as they are. r²SCAN+rVV10 in our DFT code (PAW, 480 eV, dipole correction) relaxed up to 6 Å on each side of the interface, and the same atoms of each slab alone, for up to three pairs of endings. The values are those of the pair with the highest work of separation less the cost of its two cuts, which is the potential's less what the bare slabs gain in DFT. Band edges are those of the unstrained bulk crystals in HSE06, plus any spin–orbit shift from r²SCAN in VASP, lined up by the atoms' potentials in each slab's middle, and followed to the interface along any field there.", "check_against_measurements": {"summary": "The barriers were compared with published measurements on 249 pairs, whatever face was measured and with a pair's two barriers related by its measured gap, and were 0.45 eV off for electrons and 0.53 for holes (root mean square), with the largest misses on wide gaps. Their differences between two substrates under one metal beat predicting none, though for electrons only narrowly without the gaps of over 5 eV, but those between two metals on one substrate didn't: they were 0.44 eV off against 0.38, though 70% of those measured at 0.2 eV or more had the right sign. The works were compared with those of 62 pairs, mostly from liquid drops on ceramics or glass and then raised by 28% (the median by which the solid metals' calculated surface energies exceed their liquids' measured surface tensions), and were 0.76 J/m² too high on average, most of all on nitrides, SiC and diamond, and their differences were worse than predicting none (1.04 against 0.54 J/m²). The dipole is unchecked. Where two metals' barriers were calculated to differ by 0.65 eV or more, the measured difference was typically a third of that, so a ranking of metals is the calculation's, and may not hold in real contacts. The 25 electron barriers that were calculated at 0.6 eV or less, with 1.5 eV or more for holes, were 0.5 eV too low on average. About a fifth of the library was added after this comparison: most of its magnets, ordered alloys and semimetals, every crystal of over 24 atoms, and those with Pr, Nd or a noble gas. Eleven electron barriers with those metals, seven of them Cr's, were then 0.77 eV off, or 0.43 without Cr on BN, which was 2.2 eV too low. Three more were stopped unfinished.", "properties": {"electron barrier": {"bar": "missed, with an error in a change of substrate of 0.63 eV, against a bar of 0.40 and 1.31 for predicting no change", "least_change_taken_as_resolved": "0.65 eV"}, "hole barrier": {"bar": "missed, with an error in a change of substrate of 0.80 eV, against a bar of 0.40 and 1.71 for predicting no change", "least_change_taken_as_resolved": "0.8 eV"}}, "failed": {"a barrier's change between two metals on one substrate": "an error of 0.44 eV, against a bar of 0.40 and 0.38 for predicting no change", "work of separation": "an error in a change of 1.04 J/m², against a bar of 0.45 and 0.54 for predicting no change"}}, "known_limit": "Against measurements of liquid metals on crystals with a gap, this method's works of separation did worse than predicting no change. They are those of ideal, clean faces, and can be many times the measured ones, above all on diamond, SiC and nitrides. Where our DFT code holds a lanthanide's 4f shell in the core, it uses pslibrary's PAW files with an added f projector. That projector was set by agreement with VASP, so a repeat in VASP isn't wholly independent.", "warnings": ["The 4f electrons of Tm are held in the core, as for a trivalent atom, by pslibrary's PAW files with an added f projector that was set by agreement with VASP.", "Nothing tests how far the two crystals would react in time, or whether this interface could be grown. Other faces, endings or oxygen contents can give very different values."], "caution": "Some of these results are doubtful; see the notes after them.", "substrate": {"formula": "MgTa2O6", "space_group": "P4_2/mnm", "lattice_lengths_A": [4.706, 4.706, 9.176], "face": "(100)", "cells_in_the_ending": 1, "outer_planes_before_relaxing": "O₃, MgTa₂ at 1.0 Å, O₃ at 1.9 Å, O₃ at 2.4 Å", "on_the_relaxed_bare_face": "each element's outermost atom lies at a depth of 0.0 Å for O, 1.0 Å for Mg and 1.1 Å for Ta", "hse06_gap_eV": 4.44, "r2scan_rvv10_gap_without_spin_orbit_coupling_eV": 3.41, "spin_orbit_coupling_included": true, "bare_ionisation_energy_eV": 9.03, "bare_electron_affinity_eV": 4.58}, "film": {"formula": "TmIn3", "space_group": "Pm-3m", "lattice_lengths_A": [4.554, 4.554, 4.554], "face": "(100)", "cells_in_the_ending": 1, "outer_planes_before_relaxing": "TmIn, In₂ at 2.3 Å", "on_the_relaxed_bare_face": "each element's outermost atom lies at a depth of 0.0 Å for In and 0.2 Å for Tm", "note": "The lattice lengths are the unstrained crystal's, and the bare levels the strained film's.", "bare_work_function_eV": 3.65}, "fit": "2 cells of TmIn₃(100) on 1 of MgTa₂O₆(100), with [010] along [010], in 43.2 Å² and 96 atoms; the film is strained by +3.3% and +0.7% in the plane and −1.7% along its normal", "values": {"electron_barrier_eV": 0.29, "hole_barrier_eV": 4.15, "work_of_separation_J_per_m2": 1.6, "shortest_distance_across_A": 2.11, "interface_dipole_eV": -1.22}, "standard_errors": {"electron_barrier_eV": 0.2, "hole_barrier_eV": 0.2, "interface_dipole_eV": 0.2}, "definitions": {"electron_barrier_eV": "The substrate's conduction edge less the Fermi level.", "hole_barrier_eV": "The Fermi level less the substrate's valence edge.", "work_of_separation_J_per_m2": "The energy to part the interface into two relaxed slabs, with the film still strained.", "shortest_distance_across_A": "The shortest distance between an atom of the substrate and one of the film.", "interface_dipole_eV": "How far joining raises the film's levels against the substrate's, from where a common vacuum level puts them.", "standard_errors": "Rough allowances for tied endings, a field in a slab, charge in r²SCAN's bands or a semimetal's gap on the k-mesh. They aren't statistical, and leave out the method's own error."}, "search": ["the learned potential PET-MAD, with D3's dispersion, relaxed 32 placings of 2 pairs of endings, and has a work of separation of 1.50 J/m² for this one", "MgTa₂O₆ ends, before relaxing and in one cell of its face, in O₃, MgTa₂ at 1.0 Å, O₃ at 1.9 Å, O₃ at 2.4 Å", "TmIn₃ ends, before relaxing and in one cell of its face, in TmIn, In₂ at 2.3 Å", "the potential has no spin, and was given Y in place of Tm"], "other_endings": ["in the same DFT with TmIn₃ ending in In₂, TmIn at 2.3 Å, which ranks 1.05 J/m² behind: electron barrier 0.33 eV, hole barrier 4.11 eV, dipole −0.61 eV and work of separation 0.56 J/m², with a bare work function of 4.31 eV for TmIn₃ and In–O nearest across (its joined cell's furthest atom, of O, moved 0.68 Å; less sure, for charge in r²SCAN's own bands)"], "bonding": "shortest distance across 2.11 Å (Tm–O, the film's atom first); contacts within 1.17 times their covalent radii and 0.7 Å of both atoms' shortest: Tm–O 6.9 per nm² at 2.11–2.24 Å, In–Ta 2.3 per nm² at 3.07 Å", "structure": {"cell_A": [[4.706, 0.0, 0.0], [0.0, 9.176, 0.0], [0.0, 0.0, 46.08]], "symbols": "O O O Mg Ta Ta O O O O O O Mg Ta Ta O O O O O O Mg Ta Ta O O O O O O Mg Ta Ta O O O O O O Mg Ta Ta O O O O O O Mg Ta Ta O O O O O O Mg Ta Ta O O O O O O Mg Ta Ta O O O In In Tm In In In Tm In In In Tm In In In Tm In In In Tm In In In Tm In", "substrate_atoms": 72, "positions_from_the_learned_potential_A": [[2.82, 6.27, 7.04], [2.83, 2.91, 7.04], [3.13, 9.18, 7.18], [2.35, 4.59, 8.02], [2.46, 1.53, 8.15], [2.46, 7.65, 8.14], [1.21, 9.17, 8.76], [1.24, 2.95, 9.0], [1.24, 6.23, 9.01], [3.69, 7.59, 9.55], [3.69, 1.59, 9.56], [3.74, 4.59, 9.59], [0.04, 9.17, 10.43], [0.01, 6.11, 10.46], [0.01, 3.07, 10.46], [0.9, 4.59, 11.35], [0.94, 1.61, 11.4], [0.94, 7.57, 11.4], [3.28, 6.2, 11.87], [3.28, 2.98, 11.87], [3.24, 0.0, 11.92], [2.35, 4.59, 12.82], [2.35, 1.54, 12.82], [2.35, 7.64, 12.82], [1.46, 0.0, 13.71], [1.4, 2.98, 13.77], [1.4, 6.19, 13.77], [3.76, 7.57, 14.22], [3.76, 1.6, 14.22], [3.81, 4.59, 14.27], [0.0, 0.0, 15.17], [0.0, 6.13, 15.17], [0.0, 3.05, 15.17], [0.9, 4.59, 16.07], [0.95, 1.6, 16.12], [0.95, 7.57, 16.12], [3.3, 6.19, 16.57], [3.3, 2.98, 16.57], [3.25, 0.0, 16.63], [2.35, 4.59, 17.52], [2.35, 1.54, 17.52], [2.35, 7.64, 17.52], [1.46, 0.0, 18.42], [1.4, 2.98, 18.47], [1.4, 6.19, 18.47], [3.76, 7.57, 18.93], [3.76, 1.6, 18.93], [3.81, 4.59, 18.98], [0.0, 0.0, 19.88], [0.0, 6.13, 19.88], [0.0, 3.05, 19.88], [0.89, 4.59, 20.79], [0.94, 1.63, 20.88], [0.97, 7.61, 20.8], [3.37, 6.21, 21.38], [3.3, 2.97, 21.38], [3.3, 0.08, 21.4], [2.37, 4.59, 22.2], [2.28, 1.62, 22.33], [2.38, 7.75, 22.11], [1.38, 9.14, 23.11], [1.28, 3.02, 23.25], [1.37, 6.17, 23.01], [3.57, 7.6, 23.73], [3.57, 1.65, 23.88], [3.6, 4.55, 23.85], [4.68, 9.11, 24.59], [0.01, 6.1, 24.24], [0.0, 3.02, 24.76], [0.85, 4.73, 25.42], [0.86, 1.49, 25.5], [0.58, 7.31, 25.6], [1.18, 3.64, 39.04], [3.52, 5.94, 39.03], [1.17, 5.94, 36.61], [3.52, 3.65, 36.73], [1.17, 3.65, 34.37], [3.52, 5.94, 34.37], [1.18, 5.93, 32.09], [3.52, 3.67, 32.11], [1.13, 3.71, 29.76], [3.51, 5.91, 29.7], [1.15, 5.97, 27.31], [3.49, 3.56, 27.59], [1.18, 8.23, 39.04], [3.52, 1.35, 39.03], [1.17, 1.35, 36.61], [3.52, 8.24, 36.73], [1.17, 8.24, 34.37], [3.52, 1.36, 34.37], [1.17, 1.37, 32.11], [3.52, 8.22, 32.1], [1.09, 8.18, 29.83], [3.5, 1.41, 29.9], [1.14, 1.34, 27.64], [3.45, 8.32, 27.74]], "relaxed_positions_A": [[2.82, 6.27, 7.04], [2.83, 2.91, 7.04], [3.13, 9.18, 7.18], [2.35, 4.59, 8.02], [2.46, 1.53, 8.15], [2.46, 7.65, 8.14], [1.21, 9.17, 8.76], [1.24, 2.95, 9.0], [1.24, 6.23, 9.01], [3.69, 7.59, 9.55], [3.69, 1.59, 9.56], [3.74, 4.59, 9.59], [0.04, 9.17, 10.43], [0.01, 6.11, 10.46], [0.01, 3.07, 10.46], [0.9, 4.59, 11.35], [0.94, 1.61, 11.4], [0.94, 7.57, 11.4], [3.28, 6.2, 11.87], [3.28, 2.98, 11.87], [3.24, 0.0, 11.92], [2.35, 4.59, 12.82], [2.35, 1.54, 12.82], [2.35, 7.64, 12.82], [1.46, 0.0, 13.71], [1.4, 2.98, 13.77], [1.4, 6.19, 13.77], [3.76, 7.57, 14.22], [3.76, 1.6, 14.22], [3.81, 4.59, 14.27], [0.0, 0.0, 15.17], [0.0, 6.13, 15.17], [0.0, 3.05, 15.17], [0.9, 4.59, 16.07], [0.95, 1.6, 16.12], [0.95, 7.57, 16.12], [3.3, 6.19, 16.57], [3.3, 2.98, 16.57], [3.25, 0.0, 16.63], [2.35, 4.59, 17.52], [2.35, 1.54, 17.52], [2.35, 7.64, 17.52], [1.46, 0.0, 18.42], [1.4, 2.98, 18.47], [1.4, 6.19, 18.47], [3.76, 7.57, 18.93], [3.76, 1.6, 18.93], [3.81, 4.59, 18.98], [0.0, 0.0, 19.88], [0.0, 6.13, 19.88], [0.0, 3.05, 19.88], [0.9, 4.6, 20.77], [0.95, 1.64, 20.86], [0.98, 7.6, 20.78], [3.36, 6.22, 21.35], [3.31, 2.97, 21.35], [3.29, 0.07, 21.38], [2.37, 4.6, 22.21], [2.29, 1.64, 22.36], [2.39, 7.76, 22.13], [1.39, 9.16, 23.11], [1.3, 3.03, 23.26], [1.36, 6.18, 23.01], [3.6, 7.6, 23.72], [3.6, 1.66, 23.86], [3.63, 4.54, 23.85], [4.69, 9.1, 24.61], [0.02, 6.1, 24.27], [-0.0, 3.01, 24.8], [0.86, 4.73, 25.46], [0.84, 1.5, 25.56], [0.61, 7.29, 25.62], [1.14, 3.64, 38.87], [3.49, 5.94, 38.86], [1.14, 5.94, 36.44], [3.49, 3.65, 36.56], [1.14, 3.65, 34.2], [3.49, 5.94, 34.2], [1.15, 5.94, 31.96], [3.49, 3.67, 31.97], [1.11, 3.7, 29.69], [3.51, 5.92, 29.62], [1.13, 5.98, 27.3], [3.43, 3.57, 27.54], [1.14, 8.23, 38.87], [3.49, 1.35, 38.86], [1.14, 1.35, 36.44], [3.49, 8.24, 36.56], [1.14, 8.24, 34.2], [3.49, 1.35, 34.2], [1.13, 1.36, 31.99], [3.48, 8.22, 31.97], [1.07, 8.2, 29.74], [3.47, 1.4, 29.82], [1.08, 1.34, 27.65], [3.39, 8.31, 27.65]], "largest_force_eV_per_A": 0.078}, "notes_on_the_results": {"warnings": ["The Fermi level has reached r²SCAN's own conduction band, whose carriers hold it back, so the barriers are less sure. The edges are read just behind the relaxed atoms."]}, "run_times": ["structure search with the learned potential PET-MAD and D3 (96 atoms): 216 s on 16 vCPUs (AMD EPYC).", "r²SCAN+rVV10 potentials and edges of a bulk crystal in our DFT code (18 atoms): 7 s on 16 vCPUs (AMD EPYC).", "HSE06 band edges of a bulk crystal in our DFT code (18 atoms): 15 s on 16 vCPUs (Intel Xeon).", "r²SCAN+rVV10 relaxation of a slab in our DFT code, 5 runs (24 to 96 atoms): 51 to 218 s each on 16 vCPUs (AMD EPYC, Intel Xeon).", "r²SCAN+rVV10 single point of a slab in our DFT code, 5 runs (24 to 96 atoms): 29 to 169 s each on 16 vCPUs (AMD EPYC)."]}